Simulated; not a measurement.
{"material": "F-43m CdTe(110) on I4/mmm Sr₂ZnN₂(001)", "family": "junctions of semiconductors and insulators", "design": {"substrate": "Sr2ZnN2", "film": "CdTe", "fit": 1}, "method": "One abrupt interface between two stoichiometric slabs in vacuum, at 0 K, with the film strained to the substrate. Indices are on the axes of each space group's standard setting. Each crystal was relaxed beforehand in r²SCAN+rVV10 in VASP. The learned potential PET-MAD ranked its faces and endings, and with D3 chose the arrangement, and but for magnetic metals and some other magnets set the film's thinning and inner displacements and each slab's far face, which DFT holds as they are. r²SCAN+rVV10 in our DFT code (PAW, 480 eV, dipole correction) relaxed up to 6 Å on each side of the interface, and the same atoms of each slab alone, for up to three pairs of endings. The values are those of the pair with the highest work of separation less the cost of its two cuts, which is the potential's less what the bare slabs gain in DFT. Band edges are those of the unstrained bulk crystals in HSE06, plus any spin–orbit shift from r²SCAN in VASP, lined up by the atoms' potentials in each slab's middle, and followed to the interface along any field there.", "check_against_measurements": {"summary": "The valence offsets were compared with published measurements on 103 pairs, whatever face was measured, and the conduction offsets on 40, many of them derived from measured gaps. They were 0.91 and 0.93 eV off (root mean square). Half of the valence offsets were within 0.38 eV, but 19 missed by over 1 eV, and the worst by 3.9 eV. Sorted afterwards, those with a face that is said to be made neutral by a partly filled plane, or with a warning of a field, did no better than predicting no change, and those with a gap of over 6 eV were about 1.2 eV off. The work and the dipole are unchecked. About a fifth of the library was added after this comparison: most of its magnets, ordered alloys and semimetals, every crystal of over 24 atoms, and those with Pr, Nd or a noble gas.", "properties": {"valence offset": {"bar": "missed, with a mean error in a change of 0.92 eV, against a bar of 0.35 and 1.76 for predicting no change", "least_change_taken_as_resolved": "0.95 eV"}, "conduction offset": {"bar": "missed, with a mean error in a change of 0.70 eV, against a bar of 0.35 and 1.42 for predicting no change", "least_change_taken_as_resolved": "0.95 eV"}}}, "known_limit": "Our DFT code often warns that a k-mesh, which is shifted off Γ, lacks the crystal's symmetry. For 107 bulk crystals with that warning, the HSE06 gaps were within 0.1 eV of VASP's. Its effect on the slabs is untested.", "warnings": ["Nothing tests how far the two crystals would react in time, or whether this interface could be grown. Other faces, endings or oxygen contents can give very different values."], "caution": "Some of these results are doubtful; see the notes after them.", "substrate": {"formula": "Sr2ZnN2", "space_group": "I4/mmm", "lattice_lengths_A": [3.841, 3.841, 12.784], "face": "(001)", "cells_in_the_ending": 1, "outer_planes_before_relaxing": "SrN, Zn at 2.0 Å", "on_the_relaxed_bare_face": "each element's outermost atom lies at a depth of 0.0 Å for Sr, 0.2 Å for N and 2.1 Å for Zn", "hse06_gap_eV": 1.62, "r2scan_rvv10_gap_without_spin_orbit_coupling_eV": 1.08, "spin_orbit_coupling_included": true, "bare_ionisation_energy_eV": 2.22, "bare_electron_affinity_eV": 0.6}, "film": {"formula": "CdTe", "space_group": "F-43m", "lattice_lengths_A": [6.527, 6.527, 6.527], "face": "(110)", "cells_in_the_ending": 1, "outer_planes_before_relaxing": "CdTe, CdTe at 2.3 Å", "on_the_relaxed_bare_face": "each element's outermost atom lies at a depth of 0.0 Å for Te and 0.8 Å for Cd", "note": "The lattice lengths are the unstrained crystal's, and the bare levels the strained film's.", "hse06_gap_eV": 1.29, "r2scan_rvv10_gap_without_spin_orbit_coupling_eV": 1.17, "spin_orbit_coupling_included": true, "bare_ionisation_energy_eV": 5.42, "bare_electron_affinity_eV": 4.13}, "fit": "3 cells of CdTe(110) on 6 of Sr₂ZnN₂(001), with [1-1-2] along [010], in 88.5 Å² and 180 atoms; the film is strained by +1.9% and −3.9% in the plane and +1.3% along its normal", "values": {"valence_offset_eV": -1.26, "conduction_offset_eV": -1.59, "work_of_separation_J_per_m2": 0.49, "shortest_distance_across_A": 2.16, "interface_dipole_eV": 1.95, "alignment": "staggered (type II), with the lower conduction edge in CdTe and the higher valence edge in Sr₂ZnN₂"}, "standard_errors": {"valence_offset_eV": 0.2, "conduction_offset_eV": 0.2, "interface_dipole_eV": 0.2}, "definitions": {"valence_offset_eV": "The film's valence edge less the substrate's.", "conduction_offset_eV": "The film's conduction edge less the substrate's.", "work_of_separation_J_per_m2": "The energy to part the interface into two relaxed slabs, with the film still strained.", "shortest_distance_across_A": "The shortest distance between an atom of the substrate and one of the film.", "interface_dipole_eV": "How far joining raises the film's levels against the substrate's, from where a common vacuum level puts them.", "standard_errors": "Rough allowances for tied endings, a field in a slab, charge in r²SCAN's bands or a semimetal's gap on the k-mesh. They aren't statistical, and leave out the method's own error."}, "search": ["the learned potential PET-MAD, with D3's dispersion, relaxed 32 placings, and has a work of separation of 0.54 J/m² for this one", "Sr₂ZnN₂ ends, before relaxing and in one cell of its face, in SrN, Zn at 2.0 Å", "CdTe ends, before relaxing and in one cell of its face, in CdTe, CdTe at 2.3 Å"], "other_endings": [], "bonding": "shortest distance across 2.16 Å (Cd–N, the film's atom first); contacts within 1.17 times their covalent radii and 0.7 Å of both atoms' shortest: Cd–N 1.1 per nm² at 2.16 Å, Te–Sr 6.8 per nm² at 3.36–3.83 Å, Cd–Sr 1.1 per nm² at 3.94 Å", "structure": {"cell_A": [[7.682, 0.0, 0.0], [0.0, 11.524, 0.0], [0.0, 0.0, 61.44]], "symbols": "Sr N Zn N Sr Sr N Zn N Sr Sr N Zn N Sr Sr N Zn N Sr Sr N Zn N Sr Sr N Zn N Sr Sr N Zn N Sr Sr N Zn N Sr Sr N Zn N Sr Sr N Zn N Sr Sr N Zn N Sr Sr N Zn N Sr Sr N Zn N Sr Sr N Zn N Sr Sr N Zn N Sr Sr N Zn N Sr Sr N Zn N Sr Sr N Zn N Sr Sr N Zn N Sr Sr N Zn N Sr Sr N Zn N Sr Sr N Zn N Sr Sr N Zn N Sr Sr N Zn N Sr Cd Te Cd Te Cd Te Cd Te Cd Te Cd Te Cd Te Cd Te Cd Te Cd Te Cd Te Cd Te Cd Te Cd Te Cd Te Cd Te Cd Te Cd Te Cd Te Cd Te Cd Te Cd Te Cd Te Cd Te Cd Te Cd Te Cd Te Cd Te Cd Te Cd Te", "substrate_atoms": 120, "positions_from_the_learned_potential_A": [[3.85, 3.84, 6.98], [1.92, 1.92, 7.27], [1.92, 1.92, 9.09], [1.92, 1.92, 10.91], [3.84, 3.84, 11.09], [1.92, 1.92, 13.44], [3.84, 3.84, 13.63], [3.84, 3.84, 15.46], [3.84, 3.84, 17.29], [1.92, 1.92, 17.48], [3.84, 3.84, 19.83], [1.92, 1.92, 20.03], [1.92, 1.92, 21.85], [1.92, 1.92, 23.68], [3.84, 3.84, 23.88], [1.92, 1.92, 26.25], [3.84, 3.84, 26.38], [7.65, 11.5, 28.59], [7.65, 11.51, 30.46], [1.92, 2.01, 30.3], [3.85, 7.68, 6.98], [1.92, 5.76, 7.27], [1.92, 5.76, 9.09], [1.92, 5.76, 10.91], [3.84, 7.68, 11.09], [1.92, 5.76, 13.44], [3.84, 7.68, 13.63], [3.84, 7.68, 15.46], [3.84, 7.68, 17.29], [1.92, 5.76, 17.48], [3.84, 7.68, 19.83], [1.92, 5.76, 20.03], [1.92, 5.76, 21.85], [1.92, 5.76, 23.68], [3.84, 7.68, 23.88], [1.92, 5.76, 26.22], [3.84, 7.69, 26.41], [7.68, 3.82, 28.18], [7.67, 3.78, 29.98], [1.87, 5.79, 30.51], [3.85, 0.0, 6.98], [1.92, 9.6, 7.27], [1.92, 9.6, 9.09], [1.92, 9.6, 10.91], [3.84, 11.52, 11.09], [1.92, 9.6, 13.44], [3.84, 11.52, 13.63], [3.84, 11.52, 15.46], [3.84, 11.52, 17.29], [1.92, 9.6, 17.48], [3.84, 11.52, 19.83], [1.92, 9.6, 20.03], [1.92, 9.6, 21.85], [1.92, 9.6, 23.68], [3.84, 11.52, 23.88], [1.92, 9.6, 26.25], [3.83, 0.02, 26.31], [7.67, 7.67, 28.11], [7.67, 7.65, 29.89], [2.06, 9.49, 30.33], [0.01, 3.84, 6.98], [5.77, 1.92, 7.27], [5.76, 1.92, 9.09], [5.76, 1.92, 10.91], [7.68, 3.84, 11.09], [5.76, 1.92, 13.44], [7.68, 3.84, 13.63], [7.68, 3.84, 15.46], [7.68, 3.84, 17.29], [5.76, 1.92, 17.48], [7.68, 3.84, 19.83], [5.76, 1.92, 20.03], [5.76, 1.92, 21.85], [5.76, 1.92, 23.68], [7.68, 3.84, 23.88], [5.76, 1.92, 26.27], [7.68, 3.84, 26.36], [3.88, 11.48, 28.12], [3.92, 11.39, 29.91], [5.62, 1.95, 30.59], [0.01, 7.68, 6.98], [5.77, 5.76, 7.27], [5.76, 5.76, 9.09], [5.76, 5.76, 10.91], [7.68, 7.68, 11.09], [5.76, 5.76, 13.44], [7.68, 7.68, 13.63], [7.68, 7.68, 15.46], [7.68, 7.68, 17.29], [5.76, 5.76, 17.48], [7.68, 7.68, 19.83], [5.76, 5.76, 20.03], [5.76, 5.76, 21.85], [5.76, 5.76, 23.68], [7.68, 7.68, 23.88], [5.76, 5.75, 26.21], [0.0, 7.7, 26.3], [3.8, 3.84, 28.2], [3.78, 3.81, 30.0], [5.75, 5.68, 30.28], [0.01, 0.0, 6.98], [5.77, 9.6, 7.27], [5.76, 9.6, 9.09], [5.76, 9.6, 10.91], [7.68, 11.52, 11.09], [5.76, 9.6, 13.44], [7.68, 11.52, 13.63], [7.68, 11.52, 15.46], [7.68, 11.52, 17.29], [5.76, 9.6, 17.48], [7.68, 11.52, 19.83], [5.76, 9.6, 20.03], [5.76, 9.6, 21.85], [5.76, 9.6, 23.68], [7.68, 11.52, 23.88], [5.76, 9.6, 26.25], [7.68, 11.52, 26.76], [3.85, 7.64, 28.24], [3.84, 7.6, 30.05], [5.75, 9.47, 30.46], [2.05, 7.16, 53.64], [1.85, 4.52, 54.46], [5.47, 7.53, 52.0], [0.42, 8.52, 51.86], [1.68, 7.47, 49.58], [1.74, 4.64, 49.58], [2.96, 3.63, 47.24], [0.46, 8.48, 47.24], [1.68, 7.47, 44.9], [1.74, 4.64, 44.9], [5.52, 7.47, 42.56], [0.46, 8.48, 42.56], [1.68, 7.47, 40.23], [1.74, 4.64, 40.22], [5.52, 7.47, 37.89], [0.46, 8.48, 37.89], [1.62, 7.65, 35.51], [1.68, 4.75, 35.62], [5.86, 7.03, 33.95], [0.48, 8.33, 33.07], [4.61, 11.0, 53.64], [4.41, 8.36, 54.46], [0.35, 11.37, 52.0], [2.98, 0.84, 51.86], [4.24, 11.31, 49.58], [4.3, 8.48, 49.58], [5.52, 7.47, 47.24], [3.02, 0.8, 47.24], [4.24, 11.31, 44.9], [4.3, 8.48, 44.9], [0.4, 11.31, 42.56], [3.02, 0.8, 42.56], [4.24, 11.31, 40.23], [4.3, 8.48, 40.22], [0.4, 11.31, 37.89], [3.02, 0.8, 37.89], [4.34, 11.4, 35.59], [4.27, 8.53, 35.6], [0.33, 11.35, 32.63], [3.17, 0.61, 33.09], [7.17, 3.32, 53.64], [6.97, 0.68, 54.46], [2.91, 3.69, 52.0], [5.54, 4.68, 51.86], [6.8, 3.63, 49.58], [6.86, 0.8, 49.58], [0.4, 11.31, 47.24], [5.58, 4.64, 47.24], [6.8, 3.63, 44.9], [6.86, 0.8, 44.9], [2.96, 3.63, 42.56], [5.58, 4.64, 42.56], [6.8, 3.63, 40.23], [6.86, 0.8, 40.22], [2.96, 3.63, 37.89], [5.58, 4.64, 37.89], [6.89, 3.4, 35.71], [7.04, 0.63, 35.28], [3.24, 3.2, 34.0], [5.68, 4.36, 33.31]], "relaxed_positions_A": [[3.85, 3.84, 6.98], [1.92, 1.92, 7.27], [1.92, 1.92, 9.09], [1.92, 1.92, 10.91], [3.84, 3.84, 11.09], [1.92, 1.92, 13.44], [3.84, 3.84, 13.63], [3.84, 3.84, 15.46], [3.84, 3.84, 17.29], [1.92, 1.92, 17.48], [3.84, 3.84, 19.83], [1.92, 1.92, 20.03], [1.92, 1.92, 21.85], [1.92, 1.92, 23.68], [3.84, 3.84, 23.88], [1.93, 1.92, 26.23], [3.84, 3.83, 26.4], [7.65, 11.51, 28.58], [7.63, 11.53, 30.48], [1.92, 2.02, 30.28], [3.85, 7.68, 6.98], [1.92, 5.76, 7.27], [1.92, 5.76, 9.09], [1.92, 5.76, 10.91], [3.84, 7.68, 11.09], [1.92, 5.76, 13.44], [3.84, 7.68, 13.63], [3.84, 7.68, 15.46], [3.84, 7.68, 17.29], [1.92, 5.76, 17.48], [3.84, 7.68, 19.83], [1.92, 5.76, 20.03], [1.92, 5.76, 21.85], [1.92, 5.76, 23.68], [3.84, 7.68, 23.88], [1.91, 5.76, 26.22], [3.84, 7.69, 26.43], [7.68, 3.81, 28.19], [7.67, 3.78, 29.99], [1.88, 5.8, 30.42], [3.85, 0.0, 6.98], [1.92, 9.6, 7.27], [1.92, 9.6, 9.09], [1.92, 9.6, 10.91], [3.84, 11.52, 11.09], [1.92, 9.6, 13.44], [3.84, 11.52, 13.63], [3.84, 11.52, 15.46], [3.84, 11.52, 17.29], [1.92, 9.6, 17.48], [3.84, 11.52, 19.83], [1.92, 9.6, 20.03], [1.92, 9.6, 21.85], [1.92, 9.6, 23.68], [3.84, 11.52, 23.88], [1.93, 9.6, 26.23], [3.84, 0.01, 26.32], [7.68, 7.69, 28.12], [7.68, 7.69, 29.92], [2.06, 9.49, 30.3], [0.01, 3.84, 6.98], [5.77, 1.92, 7.27], [5.76, 1.92, 9.09], [5.76, 1.92, 10.91], [7.68, 3.84, 11.09], [5.76, 1.92, 13.44], [7.68, 3.84, 13.63], [7.68, 3.84, 15.46], [7.68, 3.84, 17.29], [5.76, 1.92, 17.48], [7.68, 3.84, 19.83], [5.76, 1.92, 20.03], [5.76, 1.92, 21.85], [5.76, 1.92, 23.68], [7.68, 3.84, 23.88], [5.75, 1.93, 26.26], [7.68, 3.83, 26.36], [3.87, 11.49, 28.13], [3.9, 11.43, 29.93], [5.62, 1.97, 30.52], [0.01, 7.68, 6.98], [5.77, 5.76, 7.27], [5.76, 5.76, 9.09], [5.76, 5.76, 10.91], [7.68, 7.68, 11.09], [5.76, 5.76, 13.44], [7.68, 7.68, 13.63], [7.68, 7.68, 15.46], [7.68, 7.68, 17.29], [5.76, 5.76, 17.48], [7.68, 7.68, 19.83], [5.76, 5.76, 20.03], [5.76, 5.76, 21.85], [5.76, 5.76, 23.68], [7.68, 7.68, 23.88], [5.77, 5.75, 26.2], [-0.0, 7.69, 26.31], [3.8, 3.85, 28.22], [3.79, 3.84, 30.04], [5.76, 5.7, 30.25], [0.01, 0.0, 6.98], [5.77, 9.6, 7.27], [5.76, 9.6, 9.09], [5.76, 9.6, 10.91], [7.68, 11.52, 11.09], [5.76, 9.6, 13.44], [7.68, 11.52, 13.63], [7.68, 11.52, 15.46], [7.68, 11.52, 17.29], [5.76, 9.6, 17.48], [7.68, 11.52, 19.83], [5.76, 9.6, 20.03], [5.76, 9.6, 21.85], [5.76, 9.6, 23.68], [7.68, 11.52, 23.88], [5.75, 9.59, 26.24], [7.68, 11.52, 26.76], [3.86, 7.64, 28.25], [3.85, 7.62, 30.07], [5.74, 9.48, 30.42], [2.05, 7.13, 53.68], [1.86, 4.49, 54.5], [5.48, 7.5, 52.04], [0.43, 8.49, 51.9], [1.69, 7.44, 49.62], [1.75, 4.61, 49.61], [2.97, 3.6, 47.28], [0.47, 8.45, 47.28], [1.69, 7.44, 44.94], [1.75, 4.61, 44.94], [5.53, 7.44, 42.6], [0.47, 8.45, 42.6], [1.69, 7.44, 40.26], [1.75, 4.61, 40.26], [5.53, 7.44, 37.93], [0.47, 8.45, 37.93], [1.63, 7.61, 35.52], [1.68, 4.71, 35.68], [5.85, 7.09, 33.93], [0.5, 8.32, 33.1], [4.62, 10.97, 53.68], [4.42, 8.33, 54.5], [0.36, 11.34, 52.04], [2.99, 0.81, 51.9], [4.25, 11.28, 49.62], [4.31, 8.45, 49.61], [5.53, 7.44, 47.28], [3.03, 0.76, 47.28], [4.25, 11.28, 44.94], [4.31, 8.45, 44.94], [0.41, 11.28, 42.6], [3.03, 0.76, 42.6], [4.25, 11.28, 40.26], [4.31, 8.45, 40.26], [0.41, 11.28, 37.93], [3.03, 0.76, 37.93], [4.34, 11.42, 35.58], [4.27, 8.53, 35.66], [0.33, 11.34, 32.59], [3.18, 0.63, 33.14], [7.18, 3.29, 53.68], [6.98, 0.65, 54.5], [2.92, 3.66, 52.04], [5.55, 4.65, 51.9], [6.81, 3.6, 49.62], [6.87, 0.76, 49.61], [0.41, 11.28, 47.28], [5.59, 4.61, 47.28], [6.81, 3.6, 44.94], [6.87, 0.76, 44.94], [2.97, 3.6, 42.6], [5.59, 4.61, 42.6], [6.81, 3.6, 40.26], [6.87, 0.76, 40.26], [2.97, 3.6, 37.93], [5.59, 4.61, 37.93], [6.87, 3.38, 35.71], [7.06, 0.6, 35.35], [3.26, 3.25, 33.96], [5.7, 4.4, 33.34]], "largest_force_eV_per_A": 0.023}, "notes_on_the_results": {"warnings": ["Alone, the slab of Sr₂ZnN₂ has states deep in its gap, as a face that isn't fully reconstructed does. Its bare levels, the dipole and the work may therefore be far from a real surface's, and so may the line-up where the crystals hardly bond.", "In r²SCAN's narrower gaps the two crystals' bands overlap, so charge that passes between them may make the offsets too small."]}, "run_times": ["structure search with the learned potential PET-MAD and D3 (180 atoms): 221 s on 16 vCPUs (AMD EPYC).", "r²SCAN+rVV10 potentials and edges of a bulk crystal in our DFT code, 2 runs (2 to 5 atoms): 4 s each on 16 vCPUs (AMD EPYC).", "HSE06 band edges of a bulk crystal in our DFT code, 2 runs (2 to 5 atoms): 6 to 9 s each on 16 vCPUs (AMD EPYC).", "r²SCAN+rVV10 relaxation of a slab in our DFT code, 3 runs (60 to 180 atoms): 39 to 1,851 s each on 16 vCPUs (AMD EPYC, Intel Xeon).", "r²SCAN+rVV10 single point of a slab in our DFT code, 3 runs (60 to 180 atoms): 51 to 756 s each on 16 vCPUs (AMD EPYC, Intel Xeon)."]}